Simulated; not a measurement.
{"material": "P-4m2 HgCdTe₂(100) [zincblende (110)] on Pnma CaZrO₃(001)", "family": "junctions of semiconductors and insulators", "design": {"substrate": "CaZrO3", "film": "HgCdTe2", "fit": 1}, "method": "One abrupt interface between two stoichiometric slabs in vacuum, at 0 K, with the film strained to the substrate. Indices are on the axes of each space group's standard setting. Each crystal was relaxed beforehand in r²SCAN+rVV10 in VASP. The learned potential PET-MAD ranked its faces and endings, and with D3 chose the arrangement, and but for magnetic metals and some other magnets set the film's thinning and inner displacements and each slab's far face, which DFT holds as they are. r²SCAN+rVV10 in our DFT code (PAW, 480 eV, dipole correction) relaxed up to 6 Å on each side of the interface, and the same atoms of each slab alone, for up to three pairs of endings. The values are those of the pair with the highest work of separation less the cost of its two cuts, which is the potential's less what the bare slabs gain in DFT. Band edges are those of the unstrained bulk crystals in HSE06, plus any spin–orbit shift from r²SCAN in VASP, lined up by the atoms' potentials in each slab's middle, and followed to the interface along any field there.", "check_against_measurements": {"summary": "The valence offsets were compared with published measurements on 103 pairs, whatever face was measured, and the conduction offsets on 40, many of them derived from measured gaps. They were 0.91 and 0.93 eV off (root mean square). Half of the valence offsets were within 0.38 eV, but 19 missed by over 1 eV, and the worst by 3.9 eV. Sorted afterwards, those with a face that is said to be made neutral by a partly filled plane, or with a warning of a field, did no better than predicting no change, and those with a gap of over 6 eV were about 1.2 eV off. The work and the dipole are unchecked. About a fifth of the library was added after this comparison: most of its magnets, ordered alloys and semimetals, every crystal of over 24 atoms, and those with Pr, Nd or a noble gas.", "properties": {"valence offset": {"bar": "missed, with a mean error in a change of 0.92 eV, against a bar of 0.35 and 1.76 for predicting no change", "least_change_taken_as_resolved": "0.95 eV"}, "conduction offset": {"bar": "missed, with a mean error in a change of 0.70 eV, against a bar of 0.35 and 1.42 for predicting no change", "least_change_taken_as_resolved": "0.95 eV"}}}, "warnings": ["Spin–orbit coupling may close or invert HgCdTe₂'s gap, which these edges don't allow for, so they may be out by a few tenths of an eV.", "Under this face, HgCdTe₂'s ordered cell has planes with unlike shares of Hg and Cd, where a random alloy's are alike. So its bare levels and the values belong to this ordering and ending, and needn't be the alloy's.", "HgCdTe₂ is a small ordered cell, which stands for a crystal whose mixed atoms are usually disordered. Its gap and band edges may differ from a random one's by a few tenths of an eV.", "Nothing tests how far the two crystals would react in time, or whether this interface could be grown. Other faces, endings or oxygen contents can give very different values."], "substrate": {"formula": "CaZrO3", "space_group": "Pnma", "lattice_lengths_A": [5.766, 7.999, 5.572], "face": "(001)", "cells_in_the_ending": 1, "outer_planes_before_relaxing": "O₂, O at 0.5 Å, Ca₂Zr₂ at 1.1 Å, O at 1.7 Å", "on_the_relaxed_bare_face": "each element's outermost atom lies at a depth of 0.0 Å for O, 0.5 Å for Ca and 0.8 Å for Zr", "hse06_gap_eV": 5.63, "r2scan_rvv10_gap_without_spin_orbit_coupling_eV": 4.57, "spin_orbit_coupling_included": true, "bare_ionisation_energy_eV": 7.06, "bare_electron_affinity_eV": 1.43}, "film": {"formula": "HgCdTe2", "space_group": "P-4m2", "lattice_lengths_A": [4.609, 4.609, 6.555], "face": "(100)", "cells_in_the_ending": 1, "outer_planes_before_relaxing": "CdTe, HgTe at 2.3 Å", "on_the_relaxed_bare_face": "each element's outermost atom lies at a depth of 0.0 Å for Te, 0.8 Å for Cd and 2.4 Å for Hg", "note": "The lattice lengths are the unstrained crystal's, and the bare levels the strained film's.", "hse06_gap_eV": 0.43, "r2scan_rvv10_gap_without_spin_orbit_coupling_eV": 0.29, "spin_orbit_coupling_included": true, "bare_ionisation_energy_eV": 5.11, "bare_electron_affinity_eV": 4.68}, "fit": "3 cells of HgCdTe₂(100) on 2 of CaZrO₃(001), with [011] along [010], in 92.2 Å² and 200 atoms; the film is strained by +2.0% and −0.2% in the plane and −0.6% along its normal", "values": {"valence_offset_eV": 2.69, "conduction_offset_eV": -2.51, "work_of_separation_J_per_m2": 0.51, "shortest_distance_across_A": 2.23, "interface_dipole_eV": 0.74, "alignment": "straddling (type I), with the lower conduction edge in HgCdTe₂ and the higher valence edge in HgCdTe₂"}, "standard_errors": {}, "definitions": {"valence_offset_eV": "The film's valence edge less the substrate's.", "conduction_offset_eV": "The film's conduction edge less the substrate's.", "work_of_separation_J_per_m2": "The energy to part the interface into two relaxed slabs, with the film still strained.", "shortest_distance_across_A": "The shortest distance between an atom of the substrate and one of the film.", "interface_dipole_eV": "How far joining raises the film's levels against the substrate's, from where a common vacuum level puts them."}, "search": ["the learned potential PET-MAD, with D3's dispersion, relaxed 32 placings of 2 pairs of endings, and has a work of separation of 0.54 J/m² for this one", "CaZrO₃ ends, before relaxing and in one cell of its face, in O₂, O at 0.5 Å, Ca₂Zr₂ at 1.1 Å, O at 1.7 Å", "HgCdTe₂ ends, before relaxing and in one cell of its face, in CdTe, HgTe at 2.3 Å", "HgCdTe₂'s indices are on its ordered cell's axes, and its (100) is the (110) face of its parent zincblende"], "other_endings": ["in the same DFT with HgCdTe₂ ending in HgTe, CdTe at 2.3 Å, which ranks 0.15 J/m² behind: valence offset +2.04 eV, conduction offset −3.16 eV, dipole +0.19 eV and work of separation 0.36 J/m², with a bare ionisation energy of 5.22 eV for HgCdTe₂ and Hg–O nearest across (its joined cell's furthest atom, of Hg, moved 0.84 Å)"], "bonding": "shortest distance across 2.23 Å (Cd–O, the film's atom first); contacts within 1.17 times their covalent radii and 0.7 Å of both atoms' shortest: Cd–O 3.3 per nm² at 2.23–2.40 Å, Te–Ca 2.2 per nm² at 3.11–3.29 Å, Te–Zr 2.2 per nm² at 3.15–3.41 Å", "structure": {"cell_A": [[0.0, 7.999, 0.0], [-11.531, 0.0, 0.0], [0.0, 0.0, 56.0]], "symbols": "O O O Ca Zr Zr Ca O O O O O O Ca Zr Zr Ca O O O O O O Ca Zr Zr Ca O O O O O O Ca Zr Zr Ca O O O O O O Ca Zr Zr Ca O O O O O O Ca Zr Zr Ca O O O O O O Ca Zr Zr Ca O O O O O O Ca Zr Zr Ca O O O O O O Ca Zr Zr Ca O O O O O O Ca Zr Zr Ca O O O O O O Ca Zr Zr Ca O O O O O O Ca Zr Zr Ca O O O O O O Ca Zr Zr Ca O O O O O O Ca Zr Zr Ca O O O Hg Te Cd Te Hg Te Cd Te Hg Te Cd Te Hg Te Cd Te Hg Te Cd Te Hg Te Cd Te Hg Te Cd Te Hg Te Cd Te Hg Te Cd Te Hg Te Cd Te Hg Te Cd Te Hg Te Cd Te Hg Te Cd Te Hg Te Cd Te Hg Te Cd Te", "substrate_atoms": 140, "positions_from_the_learned_potential_A": [[-3.74, 3.94, 7.38], [-3.74, 0.07, 7.38], [-5.99, 6.0, 7.57], [-2.65, 2.0, 8.1], [-5.49, 7.93, 8.21], [-5.49, 4.07, 8.21], [-2.59, 6.0, 7.89], [-0.27, 2.0, 8.17], [-1.67, 4.37, 9.31], [-1.67, 7.63, 9.31], [-4.74, 4.34, 10.01], [-4.74, 7.65, 10.01], [-3.17, 2.0, 10.33], [-0.32, 6.0, 10.92], [-2.84, 0.0, 10.94], [-2.84, 4.0, 10.94], [-5.44, 2.0, 11.1], [-2.64, 6.0, 11.55], [-1.18, 3.51, 12.1], [-1.18, 0.49, 12.1], [-4.03, 3.55, 12.66], [-4.03, 0.45, 12.66], [-5.53, 6.0, 13.16], [-2.58, 2.0, 13.68], [-5.77, 0.0, 13.76], [-5.77, 4.0, 13.76], [-3.18, 6.0, 13.83], [-0.24, 2.0, 14.35], [-1.73, 4.45, 14.85], [-1.73, 7.54, 14.85], [-4.61, 4.45, 15.45], [-4.61, 7.54, 15.45], [-3.12, 2.0, 15.95], [-0.3, 6.0, 16.47], [-2.88, 0.0, 16.54], [-2.88, 4.0, 16.54], [-5.46, 2.0, 16.62], [-2.64, 6.0, 17.14], [-1.15, 3.55, 17.64], [-1.15, 0.45, 17.64], [-4.03, 3.55, 18.23], [-4.03, 0.45, 18.23], [-5.53, 6.0, 18.73], [-2.58, 2.0, 19.25], [-5.77, 0.0, 19.33], [-5.77, 4.0, 19.33], [-3.18, 6.0, 19.4], [-0.24, 2.0, 19.93], [-1.73, 4.45, 20.43], [-1.73, 7.54, 20.43], [-4.59, 4.47, 21.0], [-4.59, 7.53, 21.0], [-3.12, 2.0, 21.51], [-0.3, 5.96, 22.06], [-2.92, 0.01, 22.12], [-2.9, 3.99, 22.15], [-5.44, 2.02, 22.16], [-2.63, 6.0, 22.73], [-1.01, 3.68, 23.03], [-1.04, 0.42, 23.03], [-4.16, 3.52, 23.72], [-4.0, 0.35, 23.84], [-5.51, 5.95, 24.47], [-3.16, 1.99, 25.24], [-5.98, 7.99, 24.9], [-5.98, 3.96, 24.85], [-3.13, 6.09, 24.96], [-11.33, 2.02, 25.37], [-2.14, 4.08, 25.56], [-1.84, 7.94, 25.83], [-9.5, 3.94, 7.38], [-9.5, 0.07, 7.38], [-0.22, 6.0, 7.57], [-8.42, 2.0, 8.1], [-11.25, 7.93, 8.21], [-11.25, 4.07, 8.21], [-8.36, 6.0, 7.89], [-6.04, 2.0, 8.17], [-7.44, 4.37, 9.31], [-7.44, 7.63, 9.31], [-10.5, 4.34, 10.01], [-10.5, 7.65, 10.01], [-8.93, 2.0, 10.33], [-6.08, 6.0, 10.92], [-8.61, 0.0, 10.94], [-8.61, 4.0, 10.94], [-11.21, 2.0, 11.1], [-8.41, 6.0, 11.55], [-6.94, 3.51, 12.1], [-6.94, 0.49, 12.1], [-9.8, 3.55, 12.66], [-9.8, 0.45, 12.66], [-11.29, 6.0, 13.16], [-8.35, 2.0, 13.68], [0.0, 0.0, 13.76], [0.0, 4.0, 13.76], [-8.95, 6.0, 13.83], [-6.0, 2.0, 14.35], [-7.5, 4.45, 14.85], [-7.5, 7.54, 14.85], [-10.38, 4.45, 15.45], [-10.38, 7.54, 15.45], [-8.89, 2.0, 15.95], [-6.07, 6.0, 16.47], [-8.65, 0.0, 16.54], [-8.65, 4.0, 16.54], [-11.23, 2.0, 16.62], [-8.41, 6.0, 17.14], [-6.92, 3.55, 17.64], [-6.92, 0.45, 17.64], [-9.8, 3.55, 18.23], [-9.8, 0.45, 18.23], [-11.29, 6.0, 18.73], [-8.35, 2.0, 19.25], [0.0, 0.0, 19.33], [0.0, 4.0, 19.33], [-8.95, 6.0, 19.4], [-6.0, 2.0, 19.93], [-7.5, 4.45, 20.43], [-7.5, 7.54, 20.43], [-10.36, 4.45, 21.01], [-10.34, 7.51, 21.0], [-8.89, 2.0, 21.54], [-6.03, 6.03, 22.06], [-8.64, 0.01, 22.12], [-8.69, 4.01, 22.14], [-11.21, 2.07, 22.13], [-8.33, 6.0, 22.71], [-6.9, 3.5, 23.2], [-6.75, 0.37, 23.08], [-9.8, 3.73, 23.84], [-9.8, 0.35, 23.8], [-11.36, 6.04, 24.53], [-8.92, 1.99, 25.16], [-0.18, 0.1, 24.74], [-0.31, 3.97, 24.92], [-8.95, 6.0, 24.89], [-5.53, 2.03, 25.65], [-7.63, 4.34, 25.91], [-7.73, 7.8, 25.62], [-5.42, 5.59, 47.85], [-4.24, 3.18, 48.62], [-5.1, 1.99, 46.21], [-4.11, 7.33, 46.12], [-5.15, 5.95, 43.85], [-4.16, 3.28, 43.85], [-5.13, 1.93, 41.56], [-4.13, 7.28, 41.56], [-5.15, 5.95, 39.27], [-4.16, 3.28, 39.27], [-5.13, 1.93, 36.97], [-4.13, 7.28, 36.98], [-5.15, 5.95, 34.69], [-4.16, 3.28, 34.68], [-5.13, 1.93, 32.39], [-4.13, 7.28, 32.39], [-5.06, 5.74, 30.24], [-4.04, 3.15, 29.92], [-5.59, 1.68, 28.04], [-4.46, 7.08, 27.74], [-9.27, 0.25, 47.85], [-8.08, 5.85, 48.62], [-8.94, 4.66, 46.21], [-7.95, 2.0, 46.12], [-9.0, 0.62, 43.85], [-8.0, 5.95, 43.85], [-8.98, 4.6, 41.56], [-7.98, 1.95, 41.56], [-9.0, 0.62, 39.27], [-8.0, 5.95, 39.27], [-8.98, 4.6, 36.97], [-7.98, 1.95, 36.98], [-9.0, 0.62, 34.69], [-8.0, 5.95, 34.68], [-8.98, 4.6, 32.39], [-7.98, 1.95, 32.39], [-9.29, 0.43, 30.4], [-7.88, 6.01, 30.25], [-8.45, 4.56, 28.0], [-8.31, 1.83, 28.19], [-1.58, 2.92, 47.85], [-0.39, 0.52, 48.62], [-1.25, 7.33, 46.21], [-0.27, 4.66, 46.12], [-1.31, 3.29, 43.85], [-0.31, 0.62, 43.85], [-1.29, 7.27, 41.56], [-0.29, 4.62, 41.56], [-1.31, 3.29, 39.27], [-0.31, 0.62, 39.27], [-1.29, 7.27, 36.97], [-0.29, 4.62, 36.98], [-1.31, 3.29, 34.69], [-0.31, 0.62, 34.68], [-1.29, 7.27, 32.39], [-0.29, 4.62, 32.39], [-1.08, 3.49, 29.88], [-0.51, 0.69, 30.07], [-1.59, 7.22, 27.93], [-11.33, 4.98, 27.82]], "relaxed_positions_A": [[-3.74, 3.94, 7.38], [-3.74, 0.07, 7.38], [-5.99, 6.0, 7.57], [-2.65, 2.0, 8.1], [-5.49, 7.93, 8.21], [-5.49, 4.07, 8.21], [-2.59, 6.0, 7.89], [-0.27, 2.0, 8.17], [-1.67, 4.37, 9.31], [-1.67, 7.63, 9.31], [-4.74, 4.34, 10.01], [-4.74, 7.65, 10.01], [-3.17, 2.0, 10.33], [-0.32, 6.0, 10.92], [-2.84, 0.0, 10.94], [-2.84, 4.0, 10.94], [-5.44, 2.0, 11.1], [-2.64, 6.0, 11.55], [-1.18, 3.51, 12.1], [-1.18, 0.49, 12.1], [-4.03, 3.55, 12.66], [-4.03, 0.45, 12.66], [-5.53, 6.0, 13.16], [-2.58, 2.0, 13.68], [-5.77, 0.0, 13.76], [-5.77, 4.0, 13.76], [-3.18, 6.0, 13.83], [-0.24, 2.0, 14.35], [-1.73, 4.45, 14.85], [-1.73, 7.54, 14.85], [-4.61, 4.45, 15.45], [-4.61, 7.54, 15.45], [-3.12, 2.0, 15.95], [-0.3, 6.0, 16.47], [-2.88, 0.0, 16.54], [-2.88, 4.0, 16.54], [-5.46, 2.0, 16.62], [-2.64, 6.0, 17.14], [-1.15, 3.55, 17.64], [-1.15, 0.45, 17.64], [-4.03, 3.55, 18.23], [-4.03, 0.45, 18.23], [-5.53, 6.0, 18.73], [-2.58, 2.0, 19.25], [-5.77, 0.0, 19.33], [-5.77, 4.0, 19.33], [-3.18, 6.0, 19.4], [-0.24, 2.0, 19.93], [-1.73, 4.45, 20.43], [-1.73, 7.54, 20.43], [-4.6, 4.47, 21.01], [-4.59, 7.54, 21.0], [-3.12, 2.0, 21.52], [-0.3, 5.97, 22.06], [-2.91, 0.01, 22.12], [-2.89, 3.99, 22.15], [-5.43, 2.02, 22.16], [-2.63, 6.0, 22.73], [-1.01, 3.67, 23.04], [-1.05, 0.43, 23.05], [-4.17, 3.52, 23.72], [-4.0, 0.35, 23.84], [-5.5, 5.96, 24.5], [-3.15, 1.99, 25.24], [-5.98, 7.99, 24.89], [-5.97, 3.95, 24.86], [-3.11, 6.09, 24.95], [-11.3, 2.04, 25.38], [-2.13, 4.07, 25.56], [-1.85, 7.95, 25.84], [-9.5, 3.94, 7.38], [-9.5, 0.07, 7.38], [-0.22, 6.0, 7.57], [-8.42, 2.0, 8.1], [-11.25, 7.93, 8.21], [-11.25, 4.07, 8.21], [-8.36, 6.0, 7.89], [-6.04, 2.0, 8.17], [-7.44, 4.37, 9.31], [-7.44, 7.63, 9.31], [-10.5, 4.34, 10.01], [-10.5, 7.65, 10.01], [-8.93, 2.0, 10.33], [-6.08, 6.0, 10.92], [-8.61, 0.0, 10.94], [-8.61, 4.0, 10.94], [-11.21, 2.0, 11.1], [-8.41, 6.0, 11.55], [-6.94, 3.51, 12.1], [-6.94, 0.49, 12.1], [-9.8, 3.55, 12.66], [-9.8, 0.45, 12.66], [-11.29, 6.0, 13.16], [-8.35, 2.0, 13.68], [0.0, 0.0, 13.76], [0.0, 4.0, 13.76], [-8.95, 6.0, 13.83], [-6.0, 2.0, 14.35], [-7.5, 4.45, 14.85], [-7.5, 7.54, 14.85], [-10.38, 4.45, 15.45], [-10.38, 7.54, 15.45], [-8.89, 2.0, 15.95], [-6.07, 6.0, 16.47], [-8.65, 0.0, 16.54], [-8.65, 4.0, 16.54], [-11.23, 2.0, 16.62], [-8.41, 6.0, 17.14], [-6.92, 3.55, 17.64], [-6.92, 0.45, 17.64], [-9.8, 3.55, 18.23], [-9.8, 0.45, 18.23], [-11.29, 6.0, 18.73], [-8.35, 2.0, 19.25], [0.0, 0.0, 19.33], [0.0, 4.0, 19.33], [-8.95, 6.0, 19.4], [-6.0, 2.0, 19.93], [-7.5, 4.45, 20.43], [-7.5, 7.54, 20.43], [-10.36, 4.45, 21.01], [-10.34, 7.52, 21.0], [-8.88, 2.01, 21.55], [-6.02, 6.03, 22.06], [-8.63, 0.01, 22.12], [-8.68, 4.02, 22.14], [-11.2, 2.06, 22.14], [-8.31, 6.0, 22.71], [-6.92, 3.48, 23.23], [-6.75, 0.38, 23.08], [-9.8, 3.76, 23.84], [-9.8, 0.35, 23.8], [-11.36, 6.05, 24.56], [-8.91, 2.02, 25.12], [-0.17, 0.11, 24.76], [-0.31, 3.98, 24.91], [-8.95, 6.0, 24.88], [-5.51, 2.02, 25.69], [-7.64, 4.33, 25.91], [-7.72, 7.79, 25.62], [-5.43, 5.58, 47.87], [-4.24, 3.18, 48.64], [-5.11, 1.99, 46.22], [-4.12, 7.32, 46.14], [-5.16, 5.95, 43.87], [-4.17, 3.28, 43.87], [-5.14, 1.93, 41.57], [-4.14, 7.28, 41.58], [-5.16, 5.95, 39.29], [-4.17, 3.28, 39.28], [-5.14, 1.93, 36.99], [-4.14, 7.28, 36.99], [-5.16, 5.95, 34.7], [-4.17, 3.28, 34.7], [-5.14, 1.93, 32.41], [-4.14, 7.28, 32.41], [-5.06, 5.69, 30.28], [-4.03, 3.13, 29.96], [-5.6, 1.65, 28.05], [-4.47, 7.05, 27.8], [-9.28, 0.25, 47.87], [-8.09, 5.84, 48.64], [-8.95, 4.65, 46.22], [-7.96, 1.99, 46.14], [-9.0, 0.61, 43.87], [-8.01, 5.94, 43.87], [-8.98, 4.59, 41.57], [-7.99, 1.94, 41.58], [-9.0, 0.61, 39.29], [-8.01, 5.94, 39.28], [-8.98, 4.59, 36.99], [-7.99, 1.94, 36.99], [-9.0, 0.61, 34.7], [-8.01, 5.94, 34.7], [-8.98, 4.59, 32.41], [-7.99, 1.94, 32.41], [-9.3, 0.44, 30.41], [-7.88, 6.0, 30.27], [-8.44, 4.5, 28.01], [-8.34, 1.77, 28.17], [-1.59, 2.91, 47.87], [-0.4, 0.51, 48.64], [-1.26, 7.32, 46.22], [-0.27, 4.66, 46.14], [-1.32, 3.28, 43.87], [-0.32, 0.61, 43.87], [-1.3, 7.26, 41.57], [-0.3, 4.61, 41.58], [-1.32, 3.28, 39.29], [-0.32, 0.61, 39.28], [-1.3, 7.26, 36.99], [-0.3, 4.61, 36.99], [-1.32, 3.28, 34.7], [-0.32, 0.61, 34.7], [-1.3, 7.26, 32.41], [-0.3, 4.61, 32.41], [-1.02, 3.51, 29.86], [-0.52, 0.69, 30.1], [-1.63, 7.25, 27.94], [-11.33, 5.04, 27.84]], "largest_force_eV_per_A": 0.021}, "run_times": ["structure search with the learned potential PET-MAD and D3 (200 atoms): 469 s on 16 vCPUs (AMD EPYC).", "r²SCAN+rVV10 potentials and edges of a bulk crystal in our DFT code, 2 runs (4 to 20 atoms): 4 to 6 s each on 16 vCPUs (AMD EPYC).", "HSE06 band edges of a bulk crystal in our DFT code (20 atoms): 22 s on 60 vCPUs (AMD EPYC).", "HSE06 band edges of a bulk crystal in our DFT code (4 atoms): 8 s on 16 vCPUs (AMD EPYC).", "r²SCAN+rVV10 relaxation of a slab in our DFT code, 5 runs (60 to 200 atoms): 97 to 2,935 s each on 16 vCPUs (Intel Xeon).", "r²SCAN+rVV10 single point of a slab in our DFT code, 5 runs (60 to 200 atoms): 109 to 917 s each on 16 vCPUs (Intel Xeon)."]}